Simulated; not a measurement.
{"series": "Pairs of Mg on a site of Si with a defect on a site of C in 4H-SiC, at the charge +1", "what_changes": "the partner", "about": "These values are gathered from the members' own records, and the series may have further members that aren't given here. A pair of members is compared in the methods that have both. The methods disagree on it if two put it in opposite orders, each by more than any stated margin, and it's otherwise too close to tell if one is within that margin. Signs are counted likewise. A percentage is null where the mean size is within the margin. Agreement between methods doesn't show that they're right.", "quantities": [{"quantity": "the relaxation volume with the Fermi level tied to the conduction band's edge, in Å³", "methods_and_checks": ["Plane-wave PAW DFT, from supercells' stresses, with each method on its own lattice. Against measurements, and as a share of their mean size, HSE06 missed the volumes of 12 dopants in Si, Ge, GaAs and diamond by 20% on average, the pressure shifts of 16 levels in Si, Ge, GaAs and InP by 19%, and the traceless dipoles of 6 defects in Si and diamond by 26%, with every clear sign right. Most of those levels' shifts are largely the band's own. No other host was checked, and so no oxide or nitride."], "members": [{"member": "Cl on a site of C", "HSE06": 15.8, "DD-r²SCAN": 15.8, "r²SCAN": 16.1}, {"member": "F on a site of C", "HSE06": 9.4, "DD-r²SCAN": 9.4, "r²SCAN": 9.6}, {"member": "N on a site of C", "HSE06": 4.7, "DD-r²SCAN": 4.7, "r²SCAN": 4.6}, {"member": "O on a site of C", "HSE06": 4.6, "DD-r²SCAN": 4.6, "r²SCAN": 4.6}, {"member": "P on a site of C", "HSE06": 17.4, "DD-r²SCAN": 17.6, "r²SCAN": 17.9}, {"member": "S on a site of C", "HSE06": 15.7, "DD-r²SCAN": 15.8, "r²SCAN": 15.9}, {"member": "a vacancy of C", "HSE06": 4.5, "DD-r²SCAN": 4.7, "r²SCAN": 4.6}], "agreement": {"margin": 0.7, "all methods": {"on_each_member's_sign": {"agree": 7, "disagree": 0}, "on_each_pair's_order": {"agree": 17, "disagree": 0, "too_close_to_tell": 4}}, "DD-r²SCAN against HSE06": {"on_each_member's_sign": {"agree": 7, "disagree": 0}, "on_each_pair's_order": {"agree": 17, "disagree": 0, "too_close_to_tell": 4}, "mean_difference": 0.0714, "mean_absolute_difference_as_percent_of_the_mean_size": 0.7, "mean_absolute_difference_in_changes_between_members_as_percent_of_their_mean_size": 1.5}, "r²SCAN against HSE06": {"on_each_member's_sign": {"agree": 7, "disagree": 0}, "on_each_pair's_order": {"agree": 17, "disagree": 0, "too_close_to_tell": 4}, "mean_difference": 0.171, "mean_absolute_difference_as_percent_of_the_mean_size": 1.9, "mean_absolute_difference_in_changes_between_members_as_percent_of_their_mean_size": 3.5}}}]}